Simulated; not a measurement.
{"material": "I-43d Bi₄Ge₃O₁₂(100) on P-31m Li₂ZrF₆(10-10)", "family": "junctions of semiconductors and insulators", "design": {"substrate": "Li2ZrF6", "film": "Bi4Ge3O12", "fit": 1}, "method": "One abrupt interface between two stoichiometric slabs in vacuum, at 0 K, with the film strained to the substrate. Indices are on the axes of each space group's standard setting. Each crystal was relaxed beforehand in r²SCAN+rVV10 in VASP. The learned potential PET-MAD ranked its faces and endings, and with D3 chose the arrangement, and but for magnetic metals and some other magnets set the film's thinning and inner displacements and each slab's far face, which DFT holds as they are. r²SCAN+rVV10 in our DFT code (PAW, 480 eV, dipole correction) relaxed up to 6 Å on each side of the interface, and the same atoms of each slab alone, for up to three pairs of endings. The values are those of the pair with the highest work of separation less the cost of its two cuts, which is the potential's less what the bare slabs gain in DFT. Band edges are those of the unstrained bulk crystals in HSE06, plus any spin–orbit shift, lined up by the atoms' potentials in each slab's middle, and followed to the interface along any field there. The spin–orbit shifts of Bi₄Ge₃O₁₂ are HSE06's own, on that build. They're how far the whole zone's edges move, against the mean potential, when the coupling is turned on. The spin–orbit shifts of Li₂ZrF₆ are from r²SCAN in VASP.", "check_against_measurements": {"summary": "The valence offsets were compared with published measurements on 103 pairs, whatever face was measured, and the conduction offsets on 40, many of them derived from measured gaps. They were 0.91 and 0.93 eV off (root mean square). Half of the valence offsets were within 0.38 eV, but 19 missed by over 1 eV, and the worst by 3.9 eV. Sorted afterwards, those with a face that is said to be made neutral by a partly filled plane, or with a warning of a field, did no better than predicting no change, and those with a gap of over 6 eV were about 1.2 eV off. The work and the dipole are unchecked. About a fifth of the library was added after this comparison: most of its magnets, ordered alloys and semimetals, every crystal of over 24 atoms, and those with Pr, Nd or a noble gas.", "properties": {"valence offset": {"bar": "missed, with a mean error in a change of 0.92 eV, against a bar of 0.35 and 1.76 for predicting no change", "least_change_taken_as_resolved": "0.95 eV"}, "conduction offset": {"bar": "missed, with a mean error in a change of 0.70 eV, against a bar of 0.35 and 1.42 for predicting no change", "least_change_taken_as_resolved": "0.95 eV"}}}, "warnings": ["Only those faces of Bi₄Ge₃O₁₂ that have small cells were tried, so it may have one of lower energy.", "Nothing tests how far the two crystals would react in time, or whether this interface could be grown. Other faces, endings or oxygen contents can give very different values."], "caution": "Some of these results are doubtful; see the notes after them.", "substrate": {"formula": "Li2ZrF6", "space_group": "P-31m", "lattice_lengths_A": [4.905, 4.905, 4.611], "face": "(10-10)", "cells_in_the_ending": 1, "outer_planes_before_relaxing": "LiF₂, ZrF₂ at 1.4 Å, LiF₂ at 2.8 Å", "on_the_relaxed_bare_face": "each element's outermost atom lies at a depth of 0.0 Å for F, 0.2 Å for Li and 1.4 Å for Zr", "hse06_gap_eV": 8.98, "r2scan_rvv10_gap_without_spin_orbit_coupling_eV": 7.45, "spin_orbit_coupling_included": true, "bare_ionisation_energy_eV": 10.41, "bare_electron_affinity_eV": 1.42}, "film": {"formula": "Bi4Ge3O12", "space_group": "I-43d", "lattice_lengths_A": [10.468, 10.468, 10.468], "face": "(100)", "cells_in_the_ending": 1, "outer_planes_before_relaxing": "O, Ge at 1.3 Å, O₂ at 1.7 Å, Bi₂O₂ at 2.1 Å (the cut goes through a plane of GeO₄, and leaves it partly filled, with O)", "on_the_relaxed_bare_face": "each element's outermost atom lies at a depth of 0.0 Å for O, 1.1 Å for Ge and 1.5 Å for Bi", "note": "The lattice lengths are the unstrained crystal's, and the bare levels the strained film's.", "hse06_gap_eV": 4.44, "r2scan_rvv10_gap_without_spin_orbit_coupling_eV": 4.15, "spin_orbit_coupling_included": true, "bare_ionisation_energy_eV": 7.55, "bare_electron_affinity_eV": 3.11}, "fit": "1 cell of Bi₄Ge₃O₁₂(100) on 5 of Li₂ZrF₆(10-10), with [001] along [1-21-6], in 113.1 Å² and 358 atoms; the film is strained by +4.8% and −1.5% in the plane and −0.5% along its normal", "values": {"valence_offset_eV": 2.86, "conduction_offset_eV": -1.69, "work_of_separation_J_per_m2": 0.43, "shortest_distance_across_A": 1.85, "interface_dipole_eV": -0.0, "alignment": "straddling (type I), with the lower conduction edge in Bi₄Ge₃O₁₂ and the higher valence edge in Bi₄Ge₃O₁₂"}, "standard_errors": {}, "definitions": {"valence_offset_eV": "The film's valence edge less the substrate's.", "conduction_offset_eV": "The film's conduction edge less the substrate's.", "work_of_separation_J_per_m2": "The energy to part the interface into two relaxed slabs, with the film still strained.", "shortest_distance_across_A": "The shortest distance between an atom of the substrate and one of the film.", "interface_dipole_eV": "How far joining raises the film's levels against the substrate's, from where a common vacuum level puts them."}, "search": ["the learned potential PET-MAD, with D3's dispersion, relaxed 32 placings, and has a work of separation of 0.35 J/m² for this one", "Li₂ZrF₆ ends, before relaxing and in one cell of its face, in LiF₂, ZrF₂ at 1.4 Å, LiF₂ at 2.8 Å", "Bi₄Ge₃O₁₂ ends, before relaxing and in one cell of its face, in O, Ge at 1.3 Å, O₂ at 1.7 Å, Bi₂O₂ at 2.1 Å (the cut goes through a plane of GeO₄, and leaves it partly filled, with O)"], "other_endings": [], "bonding": "shortest distance across 1.85 Å (O–Li, the film's atom first); contacts within 1.17 times their covalent radii and 0.7 Å of both atoms' shortest: O–Li 1.8 per nm² at 1.85–2.15 Å, O–Zr 0.9 per nm² at 2.08 Å, Bi–F 0.9 per nm² at 2.37 Å", "structure": {"cell_A": [[-9.221, 4.905, 0.0], [-4.611, -9.811, 0.0], [0.0, 0.0, 56.0]], "symbols": "F F Li Zr F F Li F F F F Li Zr F F Li F F F F Li Zr F F Li F F F F Li Zr F F Li F F F F Li Zr F F Li F F F F Li Zr F F Li F F F F Li Zr F F Li F F F F Li Zr F F Li F F F F Li Zr F F Li F F F F Li Zr F F Li F F F F Li Zr F F Li F F F F Li Zr F F Li F F F F Li Zr F F Li F F F F Li Zr F F Li F F F F Li Zr F F Li F F F F Li Zr F F Li F F F F Li Zr F F Li F F F F Li Zr F F Li F F F F Li Zr F F Li F F F F Li Zr F F Li F F F F Li Zr F F Li F F F F Li Zr F F Li F F F F Li Zr F F Li F F F F Li Zr F F Li F F F F Li Zr F F Li F F O Ge O O O O Bi Bi Ge O O O Bi Bi O O O O Ge Ge O O O O Bi Bi Ge O O O O Bi Bi O O O O Ge Ge O O O O Bi Bi Ge O O O O Bi Bi O O O O Ge Ge O O O O Bi Bi Ge O O O O Bi Bi O O O O Ge Ge O O O O Bi Bi Ge O O O O Bi Bi O O O O Ge Ge O O O O Bi Bi Ge O O O O Bi Bi O O O O Ge Ge O O O O Bi Bi Ge O O O Bi Bi O O O O Ge O", "substrate_atoms": 225, "positions_from_the_learned_potential_A": [[-8.0, -3.94, 7.49], [-5.84, -0.97, 7.49], [-9.22, -2.45, 7.65], [-6.92, 0.0, 8.88], [-5.68, -3.3, 8.91], [-8.15, -1.6, 8.91], [-9.22, -2.45, 10.38], [-5.74, -0.81, 10.32], [-8.1, -4.1, 10.32], [-8.1, -1.64, 11.77], [-5.73, -3.27, 11.77], [-9.22, -0.0, 11.76], [-6.92, -2.45, 13.19], [-5.73, -0.82, 13.19], [-8.11, -4.09, 13.19], [-9.22, -4.91, 14.61], [-5.73, -3.27, 14.61], [-8.11, -1.63, 14.61], [-8.11, -4.09, 16.02], [-5.73, -0.82, 16.02], [-9.22, -2.45, 16.02], [-6.92, -0.0, 17.44], [-5.73, -3.27, 17.44], [-8.11, -1.64, 17.44], [-9.22, -2.45, 18.86], [-5.73, -0.82, 18.86], [-8.11, -4.09, 18.86], [-8.11, -1.63, 20.27], [-5.73, -3.27, 20.27], [-9.22, -0.0, 20.27], [-6.92, -2.45, 21.69], [-5.73, -0.82, 21.69], [-8.11, -4.09, 21.69], [-9.23, -4.91, 23.13], [-5.73, -3.27, 23.12], [-8.1, -1.66, 23.11], [-8.03, -4.2, 24.65], [-5.9, -0.96, 24.81], [-9.14, -2.51, 24.56], [-6.9, -5.06, 26.08], [-5.61, -3.5, 26.09], [-8.17, -1.73, 25.99], [-9.15, -2.73, 27.42], [-6.43, -1.0, 27.68], [-7.89, -4.11, 27.53], [-8.0, 0.96, 7.49], [-10.45, -5.87, 7.49], [-9.22, 2.46, 7.65], [-11.53, -4.9, 8.88], [-5.68, 1.6, 8.91], [-8.15, 3.3, 8.91], [-9.22, 2.46, 10.38], [-10.35, -5.72, 10.32], [-8.1, 0.81, 10.32], [-8.1, 3.27, 11.77], [-5.73, 1.64, 11.77], [-0.0, -0.0, 11.76], [-6.92, 2.45, 13.19], [-10.34, -5.72, 13.19], [-8.11, 0.82, 13.19], [-9.22, 0.0, 14.61], [-5.73, 1.63, 14.61], [-8.11, 3.27, 14.61], [-8.11, 0.82, 16.02], [-10.34, -5.72, 16.02], [-9.22, 2.45, 16.02], [-11.53, -4.91, 17.44], [-5.73, 1.64, 17.44], [-8.11, 3.27, 17.44], [-9.22, 2.45, 18.86], [-10.34, -5.72, 18.86], [-8.11, 0.82, 18.86], [-8.11, 3.27, 20.27], [-5.73, 1.63, 20.27], [-9.22, 4.91, 20.27], [-6.92, 2.45, 21.69], [-10.34, -5.72, 21.69], [-8.11, 0.82, 21.69], [-9.2, -0.01, 23.09], [-5.7, 1.59, 23.01], [-8.11, 3.29, 23.11], [-8.19, 0.87, 24.51], [-10.39, -5.78, 24.51], [-9.3, 2.54, 24.45], [-7.17, 0.09, 26.07], [-5.68, 1.42, 25.52], [-8.27, 3.34, 26.0], [-9.37, 2.33, 27.24], [-10.35, -5.82, 27.3], [-9.17, 0.38, 26.88], [-3.39, -3.94, 7.49], [-1.23, -0.97, 7.49], [-4.61, -2.45, 7.65], [-2.31, 0.0, 8.88], [-10.29, 1.6, 8.91], [-3.54, -1.6, 8.91], [-4.61, -2.45, 10.38], [-1.13, -0.81, 10.32], [-3.49, -4.1, 10.32], [-3.49, -1.64, 11.77], [-10.34, 1.64, 11.77], [-4.61, -0.0, 11.76], [-2.31, -2.45, 13.19], [-1.11, -0.82, 13.19], [-3.5, -4.09, 13.19], [-4.61, -4.91, 14.61], [-10.34, 1.63, 14.61], [-3.5, -1.63, 14.61], [-3.5, -4.09, 16.02], [-1.11, -0.82, 16.02], [-4.61, -2.45, 16.02], [-2.31, -0.0, 17.44], [-10.34, 1.64, 17.44], [-3.5, -1.64, 17.44], [-4.61, -2.45, 18.86], [-1.11, -0.82, 18.86], [-3.5, -4.09, 18.86], [-3.5, -1.63, 20.27], [-10.34, 1.63, 20.27], [-4.61, -0.0, 20.27], [-2.31, -2.45, 21.69], [-1.11, -0.82, 21.69], [-3.5, -4.09, 21.69], [-4.6, -4.9, 23.14], [-10.32, 1.63, 23.07], [-3.5, -1.68, 23.15], [-3.44, -4.14, 24.64], [-1.14, -0.67, 24.57], [-4.68, -2.49, 24.58], [-11.33, 0.03, 25.97], [-10.58, 1.9, 25.69], [-3.67, -1.52, 26.08], [-5.05, -2.17, 27.2], [-1.35, -0.95, 27.45], [-2.56, -4.02, 27.77], [-3.39, 0.96, 7.49], [-5.84, -5.87, 7.49], [-9.22, -7.35, 7.65], [-6.92, -4.9, 8.88], [-5.68, -8.21, 8.91], [-8.15, -6.51, 8.91], [-9.22, -7.35, 10.38], [-5.74, -5.72, 10.32], [-3.49, 0.81, 10.32], [-8.1, -6.54, 11.77], [-5.73, -8.17, 11.77], [-9.22, -4.91, 11.76], [-6.92, -7.36, 13.19], [-5.73, -5.72, 13.19], [-3.5, 0.82, 13.19], [-4.61, 0.0, 14.61], [-5.73, -8.18, 14.61], [-8.11, -6.54, 14.61], [-3.5, 0.82, 16.02], [-5.73, -5.72, 16.02], [-4.61, 2.45, 16.02], [-6.92, -4.91, 17.44], [-5.73, -8.17, 17.44], [-8.11, -6.54, 17.44], [-9.22, -7.36, 18.86], [-5.73, -5.72, 18.86], [-3.5, 0.82, 18.86], [-8.11, -6.54, 20.27], [-5.73, -8.18, 20.27], [-9.22, -4.91, 20.27], [-6.92, -7.36, 21.69], [-5.73, -5.72, 21.69], [-3.5, 0.82, 21.69], [-4.68, -0.06, 23.17], [-5.71, -8.13, 23.12], [-8.1, -6.53, 23.11], [-3.46, 0.8, 24.48], [-5.74, -5.79, 24.6], [-4.62, 2.43, 24.39], [-2.39, 0.05, 25.98], [-5.75, -8.17, 26.16], [-8.14, -6.65, 26.01], [-5.04, 2.25, 27.0], [-5.85, -5.83, 27.74], [-3.58, 0.86, 27.43], [-12.61, -3.94, 7.49], [-10.45, -0.97, 7.49], [-4.61, -7.35, 7.65], [-2.31, -4.9, 8.88], [-10.29, -3.3, 8.91], [-3.54, -6.51, 8.91], [-4.61, -7.35, 10.38], [-10.35, -0.81, 10.32], [-12.71, -4.1, 10.32], [-3.49, -6.54, 11.77], [-10.34, -3.27, 11.77], [-4.61, -4.91, 11.76], [-11.53, -2.45, 13.19], [-10.34, -0.82, 13.19], [-12.72, -4.09, 13.19], [-4.61, -9.81, 14.61], [-10.34, -3.27, 14.61], [-3.5, -6.54, 14.61], [-12.72, -4.09, 16.02], [-10.34, -0.82, 16.02], [-4.61, -7.36, 16.02], [-11.53, -0.0, 17.44], [-10.34, -3.27, 17.44], [-3.5, -6.54, 17.44], [-4.61, -7.36, 18.86], [-10.34, -0.82, 18.86], [-12.72, -4.09, 18.86], [-3.5, -6.54, 20.27], [-10.34, -3.27, 20.27], [-4.61, -4.91, 20.27], [-11.53, -2.45, 21.69], [-10.34, -0.82, 21.69], [-12.72, -4.09, 21.69], [-4.61, -9.77, 23.11], [-10.33, -3.27, 23.1], [-3.47, -6.53, 23.13], [-12.72, -4.02, 24.57], [-10.28, -0.87, 24.55], [-4.55, -7.31, 24.54], [-11.54, -4.94, 25.97], [-10.2, -3.45, 25.92], [-3.63, -6.26, 26.04], [-4.48, -7.33, 27.34], [-10.75, -1.47, 27.37], [-12.57, -3.94, 27.37], [-2.54, -0.96, 48.51], [-2.52, -1.16, 46.9], [-4.74, -8.87, 46.02], [-10.69, -3.79, 46.07], [-9.61, 0.52, 44.84], [-2.07, -2.55, 45.97], [-8.69, 2.35, 45.61], [-2.55, -4.83, 45.76], [-12.33, -3.76, 45.41], [-2.96, 0.01, 45.65], [-4.57, -4.24, 45.67], [-6.87, 1.35, 45.26], [-6.57, -8.06, 44.98], [-9.35, -4.85, 44.63], [-7.27, -4.6, 45.15], [-8.83, -7.22, 44.81], [-12.18, -5.31, 44.52], [-12.38, -2.12, 44.67], [-5.6, 1.72, 44.14], [-5.73, -4.25, 44.39], [-9.2, 2.65, 43.61], [-2.61, -4.43, 43.67], [-5.36, 0.13, 43.39], [-5.7, -2.65, 43.55], [-7.44, -1.2, 43.38], [-3.67, -1.38, 43.37], [-10.22, 1.18, 43.12], [-6.09, 2.86, 42.85], [-5.36, -5.48, 43.13], [-2.52, 0.7, 43.04], [-8.56, -3.16, 42.99], [-3.38, -6.45, 42.59], [-7.91, 4.16, 42.42], [-4.64, -8.27, 42.45], [-11.12, -3.9, 42.41], [-9.28, 0.01, 42.14], [-1.94, -2.56, 42.03], [-9.58, -3.64, 41.64], [-6.18, -8.53, 41.65], [-7.06, -1.21, 41.29], [-4.1, -1.18, 41.28], [-6.87, -7.08, 40.91], [-8.9, -5.11, 40.92], [-6.35, -4.94, 40.78], [-9.42, -7.25, 40.79], [-5.58, -1.19, 40.35], [-9.77, -2.45, 40.38], [-1.39, 0.07, 40.38], [-6.79, 3.34, 40.39], [-4.37, -5.72, 40.39], [-9.05, -0.41, 39.97], [-2.11, -1.97, 39.97], [-9.27, 2.36, 39.8], [-11.11, 0.16, 39.79], [-5.58, -2.71, 39.47], [-5.59, 0.34, 39.47], [-3.28, -5.5, 39.04], [-7.88, 3.12, 39.04], [-6.62, -5.27, 38.65], [-9.15, -6.93, 38.65], [-12.33, -2.21, 38.34], [-12.66, -5.07, 38.34], [-5.19, -8.64, 38.2], [-10.58, -3.55, 38.2], [-7.89, -6.1, 37.76], [-3.74, -4.36, 37.77], [-7.42, 1.98, 37.78], [-9.57, -1.65, 37.74], [-1.59, -0.73, 37.75], [-5.6, 0.82, 37.35], [-5.56, -3.2, 37.35], [-6.91, -0.94, 37.17], [-4.24, -1.45, 37.18], [-7.1, -7.41, 36.88], [-8.67, -4.79, 36.88], [-2.67, -1.21, 36.45], [-8.49, -1.17, 36.44], [-4.76, -8.56, 36.08], [-11.01, -3.63, 36.07], [-9.18, 0.27, 35.7], [-1.98, -2.65, 35.71], [-8.65, 2.42, 35.58], [-2.51, -4.8, 35.58], [-12.5, -3.64, 35.14], [-2.85, -0.0, 35.17], [-8.3, -2.38, 35.17], [-4.48, -4.02, 35.18], [-6.68, 1.64, 35.18], [-6.75, -7.77, 34.76], [-9.02, -4.42, 34.76], [-6.96, -5.0, 34.59], [-8.81, -7.19, 34.58], [-12.37, -5.09, 34.15], [-3.38, -6.94, 34.46], [-5.57, 1.85, 33.87], [-5.58, -4.22, 33.83], [-9.02, 2.11, 33.41], [-2.27, -4.54, 33.48], [-5.37, 0.3, 33.1], [-5.74, -2.57, 33.27], [-7.51, -1.37, 32.71], [-3.63, -1.0, 33.0], [-10.25, 1.22, 32.56], [-5.95, 2.97, 32.53], [-5.13, -5.28, 32.43], [-2.59, 0.97, 32.55], [-8.68, -3.11, 32.49], [-3.07, -6.53, 32.24], [-12.49, -5.48, 31.99], [-4.46, -8.33, 32.09], [-11.02, -4.0, 31.53], [-9.65, -0.13, 31.61], [-2.01, -2.5, 31.7], [-9.38, -3.68, 30.96], [-6.01, -8.56, 31.27], [-6.75, -1.94, 30.79], [-3.98, -0.66, 30.87], [-6.45, -7.11, 30.39], [-8.37, -5.13, 30.61], [-5.97, -5.09, 30.3], [-9.37, -7.27, 30.76], [-5.51, -1.06, 29.93], [-9.51, -2.55, 29.64], [-1.1, -0.1, 30.23], [-6.58, 3.21, 29.91], [-10.47, -0.5, 29.49], [-2.33, -1.79, 29.64], [-9.1, 1.9, 29.31], [-3.34, -5.63, 30.18], [-4.59, -2.18, 28.96], [-6.17, 0.65, 30.0], [-7.38, 1.79, 29.16], [-6.91, 1.54, 27.53]], "relaxed_positions_A": [[-8.0, -3.94, 7.49], [-5.84, -0.97, 7.49], [-9.22, -2.45, 7.65], [-6.92, 0.0, 8.88], [-5.68, -3.3, 8.91], [-8.15, -1.6, 8.91], [-9.22, -2.45, 10.38], [-5.74, -0.81, 10.32], [-8.1, -4.1, 10.32], [-8.1, -1.64, 11.77], [-5.73, -3.27, 11.77], [-9.22, -0.0, 11.76], [-6.92, -2.45, 13.19], [-5.73, -0.82, 13.19], [-8.11, -4.09, 13.19], [-9.22, -4.91, 14.61], [-5.73, -3.27, 14.61], [-8.11, -1.63, 14.61], [-8.11, -4.09, 16.02], [-5.73, -0.82, 16.02], [-9.22, -2.45, 16.02], [-6.92, 0.0, 17.44], [-5.73, -3.27, 17.44], [-8.11, -1.64, 17.44], [-9.22, -2.45, 18.86], [-5.73, -0.82, 18.86], [-8.11, -4.09, 18.86], [-8.11, -1.63, 20.27], [-5.73, -3.27, 20.27], [-9.22, 0.0, 20.27], [-6.92, -2.45, 21.69], [-5.73, -0.82, 21.69], [-8.11, -4.09, 21.69], [-9.23, -4.91, 23.12], [-5.73, -3.27, 23.12], [-8.1, -1.66, 23.11], [-8.03, -4.19, 24.64], [-5.87, -0.92, 24.74], [-9.13, -2.51, 24.55], [-6.9, -5.03, 26.07], [-5.6, -3.48, 26.08], [-8.13, -1.73, 25.97], [-9.18, -2.71, 27.37], [-6.29, -1.01, 27.59], [-7.91, -4.09, 27.52], [-8.0, 0.96, 7.49], [-10.45, -5.87, 7.49], [-9.22, 2.46, 7.65], [-11.53, -4.9, 8.88], [-5.68, 1.6, 8.91], [-8.15, 3.3, 8.91], [-9.22, 2.46, 10.38], [-10.35, -5.72, 10.32], [-8.1, 0.81, 10.32], [-8.1, 3.27, 11.77], [-5.73, 1.64, 11.77], [-0.0, -0.0, 11.76], [-6.92, 2.45, 13.19], [-10.34, -5.72, 13.19], [-8.11, 0.82, 13.19], [-9.22, 0.0, 14.61], [-5.73, 1.63, 14.61], [-8.11, 3.27, 14.61], [-8.11, 0.82, 16.02], [-10.34, -5.72, 16.02], [-9.22, 2.45, 16.02], [-11.53, -4.91, 17.44], [-5.73, 1.64, 17.44], [-8.11, 3.27, 17.44], [-9.22, 2.45, 18.86], [-10.34, -5.72, 18.86], [-8.11, 0.82, 18.86], [-8.11, 3.27, 20.27], [-5.73, 1.63, 20.27], [-9.22, 4.91, 20.27], [-6.92, 2.45, 21.69], [-10.34, -5.72, 21.69], [-8.11, 0.82, 21.69], [-9.19, -0.01, 23.08], [-5.69, 1.61, 23.02], [-8.1, 3.31, 23.09], [-8.14, 0.88, 24.48], [-10.36, -5.76, 24.52], [-9.27, 2.53, 24.42], [-7.13, 0.09, 26.05], [-5.64, 1.44, 25.56], [-8.23, 3.32, 25.93], [-9.36, 2.34, 27.12], [-10.36, -5.83, 27.31], [-9.18, 0.37, 26.82], [-3.39, -3.94, 7.49], [-1.23, -0.97, 7.49], [-4.61, -2.45, 7.65], [-2.31, 0.0, 8.88], [-10.29, 1.6, 8.91], [-3.54, -1.6, 8.91], [-4.61, -2.45, 10.38], [-1.13, -0.81, 10.32], [-3.49, -4.1, 10.32], [-3.49, -1.64, 11.77], [-10.34, 1.64, 11.77], [-4.61, -0.0, 11.76], [-2.31, -2.45, 13.19], [-1.11, -0.82, 13.19], [-3.5, -4.09, 13.19], [-4.61, -4.91, 14.61], [-10.34, 1.63, 14.61], [-3.5, -1.63, 14.61], [-3.5, -4.09, 16.02], [-1.11, -0.82, 16.02], [-4.61, -2.45, 16.02], [-2.31, 0.0, 17.44], [-10.34, 1.64, 17.44], [-3.5, -1.64, 17.44], [-4.61, -2.45, 18.86], [-1.11, -0.82, 18.86], [-3.5, -4.09, 18.86], [-3.5, -1.63, 20.27], [-10.34, 1.63, 20.27], [-4.61, 0.0, 20.27], [-2.31, -2.45, 21.69], [-1.11, -0.82, 21.69], [-3.5, -4.09, 21.69], [-4.59, -4.9, 23.16], [-10.32, 1.62, 23.06], [-3.5, -1.68, 23.15], [-3.43, -4.14, 24.66], [-1.13, -0.68, 24.54], [-4.64, -2.49, 24.59], [-11.29, 0.03, 25.98], [-10.59, 1.91, 25.67], [-3.64, -1.53, 26.1], [-4.95, -2.24, 27.25], [-1.26, -0.95, 27.41], [-2.64, -4.0, 27.73], [-3.39, 0.96, 7.49], [-5.84, -5.87, 7.49], [-9.22, -7.35, 7.65], [-6.92, -4.9, 8.88], [-5.68, -8.21, 8.91], [-8.15, -6.51, 8.91], [-9.22, -7.35, 10.38], [-5.74, -5.72, 10.32], [-3.49, 0.81, 10.32], [-8.1, -6.54, 11.77], [-5.73, -8.17, 11.77], [-9.22, -4.91, 11.76], [-6.92, -7.36, 13.19], [-5.73, -5.72, 13.19], [-3.5, 0.82, 13.19], [-4.61, 0.0, 14.61], [-5.73, -8.18, 14.61], [-8.11, -6.54, 14.61], [-3.5, 0.82, 16.02], [-5.73, -5.72, 16.02], [-4.61, 2.45, 16.02], [-6.92, -4.91, 17.44], [-5.73, -8.17, 17.44], [-8.11, -6.54, 17.44], [-9.22, -7.36, 18.86], [-5.73, -5.72, 18.86], [-3.5, 0.82, 18.86], [-8.11, -6.54, 20.27], [-5.73, -8.18, 20.27], [-9.22, -4.91, 20.27], [-6.92, -7.36, 21.69], [-5.73, -5.72, 21.69], [-3.5, 0.82, 21.69], [-4.68, -0.05, 23.18], [-5.71, -8.13, 23.12], [-8.09, -6.53, 23.11], [-3.43, 0.81, 24.48], [-5.73, -5.78, 24.61], [-4.6, 2.44, 24.41], [-2.36, 0.04, 25.98], [-5.72, -8.18, 26.13], [-8.12, -6.64, 26.04], [-5.0, 2.24, 27.06], [-5.78, -5.82, 27.68], [-3.51, 0.83, 27.45], [-12.61, -3.94, 7.49], [-10.45, -0.97, 7.49], [-4.61, -7.35, 7.65], [-2.31, -4.9, 8.88], [-10.29, -3.3, 8.91], [-3.54, -6.51, 8.91], [-4.61, -7.35, 10.38], [-10.35, -0.81, 10.32], [-12.71, -4.1, 10.32], [-3.49, -6.54, 11.77], [-10.34, -3.27, 11.77], [-4.61, -4.91, 11.76], [-11.53, -2.45, 13.19], [-10.34, -0.82, 13.19], [-12.72, -4.09, 13.19], [-4.61, -9.81, 14.61], [-10.34, -3.27, 14.61], [-3.5, -6.54, 14.61], [-12.72, -4.09, 16.02], [-10.34, -0.82, 16.02], [-4.61, -7.36, 16.02], [-11.53, 0.0, 17.44], [-10.34, -3.27, 17.44], [-3.5, -6.54, 17.44], [-4.61, -7.36, 18.86], [-10.34, -0.82, 18.86], [-12.72, -4.09, 18.86], [-3.5, -6.54, 20.27], [-10.34, -3.27, 20.27], [-4.61, -4.91, 20.27], [-11.53, -2.45, 21.69], [-10.34, -0.82, 21.69], [-12.72, -4.09, 21.69], [-4.61, -9.75, 23.11], [-10.32, -3.27, 23.1], [-3.47, -6.53, 23.12], [-12.7, -4.03, 24.57], [-10.26, -0.87, 24.54], [-4.55, -7.32, 24.55], [-11.53, -4.94, 25.97], [-10.22, -3.42, 25.92], [-3.54, -6.32, 26.02], [-4.45, -7.34, 27.31], [-10.69, -1.43, 27.44], [-12.55, -3.96, 27.39], [-2.51, -0.94, 48.53], [-2.49, -1.14, 46.91], [-4.71, -8.85, 46.04], [-10.65, -3.77, 46.09], [-9.57, 0.54, 44.86], [-2.03, -2.53, 45.98], [-8.66, 2.37, 45.63], [-2.51, -4.81, 45.77], [-12.3, -3.74, 45.42], [-2.93, 0.03, 45.67], [-4.54, -4.22, 45.69], [-6.84, 1.37, 45.28], [-6.54, -8.05, 44.99], [-9.31, -4.83, 44.65], [-7.24, -4.58, 45.16], [-8.8, -7.2, 44.83], [-12.15, -5.29, 44.54], [-12.35, -2.1, 44.69], [-5.57, 1.74, 44.16], [-5.69, -4.23, 44.41], [-9.16, 2.67, 43.63], [-2.58, -4.41, 43.69], [-5.33, 0.15, 43.41], [-5.66, -2.63, 43.57], [-7.4, -1.18, 43.4], [-3.63, -1.36, 43.39], [-10.18, 1.2, 43.13], [-6.05, 2.87, 42.87], [-5.32, -5.46, 43.15], [-2.48, 0.72, 43.06], [-8.52, -3.14, 43.01], [-3.35, -6.43, 42.6], [-7.87, 4.18, 42.44], [-4.61, -8.25, 42.46], [-11.08, -3.88, 42.42], [-9.25, 0.03, 42.15], [-1.91, -2.54, 42.05], [-9.55, -3.62, 41.66], [-6.14, -8.51, 41.67], [-7.03, -1.19, 41.3], [-4.06, -1.16, 41.3], [-6.84, -7.06, 40.93], [-8.86, -5.09, 40.93], [-6.31, -4.92, 40.8], [-9.39, -7.23, 40.81], [-5.55, -1.17, 40.37], [-9.73, -2.43, 40.4], [-1.35, 0.09, 40.4], [-6.75, 3.36, 40.41], [-4.34, -5.7, 40.41], [-9.02, -0.39, 39.98], [-2.07, -1.95, 39.98], [-9.23, 2.38, 39.81], [-11.08, 0.18, 39.81], [-5.55, -2.69, 39.49], [-5.55, 0.36, 39.49], [-3.24, -5.48, 39.06], [-7.85, 3.14, 39.06], [-6.58, -5.25, 38.67], [-9.12, -6.91, 38.67], [-12.3, -2.19, 38.36], [-12.62, -5.05, 38.36], [-5.15, -8.62, 38.22], [-10.54, -3.53, 38.22], [-7.85, -6.08, 37.77], [-3.7, -4.34, 37.79], [-7.39, 2.0, 37.8], [-9.53, -1.63, 37.76], [-1.56, -0.71, 37.77], [-5.57, 0.84, 37.37], [-5.53, -3.18, 37.37], [-6.88, -0.92, 37.19], [-4.21, -1.43, 37.2], [-7.07, -7.39, 36.9], [-8.64, -4.77, 36.9], [-2.63, -1.19, 36.46], [-8.46, -1.15, 36.46], [-4.72, -8.54, 36.09], [-10.98, -3.61, 36.09], [-9.14, 0.29, 35.72], [-1.95, -2.63, 35.72], [-8.62, 2.44, 35.59], [-2.47, -4.78, 35.6], [-12.46, -3.62, 35.16], [-2.82, 0.02, 35.19], [-8.27, -2.36, 35.19], [-4.45, -4.0, 35.2], [-6.64, 1.66, 35.2], [-6.71, -7.75, 34.77], [-8.99, -4.4, 34.78], [-6.93, -4.98, 34.6], [-8.77, -7.18, 34.6], [-12.38, -5.09, 34.19], [-3.32, -6.94, 34.42], [-5.54, 1.88, 33.87], [-5.55, -4.18, 33.85], [-9.02, 2.16, 33.41], [-2.24, -4.5, 33.51], [-5.36, 0.3, 33.15], [-5.73, -2.52, 33.35], [-7.51, -1.38, 32.78], [-3.63, -0.94, 33.03], [-10.23, 1.22, 32.56], [-5.96, 3.02, 32.57], [-5.01, -5.19, 32.47], [-2.63, 1.0, 32.58], [-8.7, -3.13, 32.53], [-3.11, -6.55, 32.28], [-12.55, -5.47, 32.05], [-4.53, -8.28, 32.22], [-11.17, -3.88, 31.68], [-9.62, -0.16, 31.65], [-2.02, -2.61, 31.6], [-9.53, -3.61, 31.04], [-6.04, -8.46, 31.32], [-6.78, -2.01, 30.87], [-3.99, -0.7, 30.87], [-6.49, -6.99, 30.49], [-8.8, -5.12, 30.55], [-5.58, -5.06, 30.2], [-9.42, -7.12, 30.74], [-5.53, -1.17, 30.0], [-9.64, -2.43, 29.76], [-1.13, -0.05, 30.34], [-6.76, 3.08, 29.98], [-10.46, -0.43, 29.58], [-2.36, -1.71, 29.67], [-9.12, 1.53, 29.36], [-3.62, -5.75, 30.12], [-4.64, -2.35, 29.07], [-6.2, 0.5, 29.99], [-7.39, 1.6, 29.21], [-6.97, 1.53, 27.54]], "largest_force_eV_per_A": 0.072}, "notes_on_the_results": {"warnings": ["Bi₄Ge₃O₁₂'s bare levels, and so the dipole, are those of its partly filled plane, and may be far from a real surface's. So may the line-up, where the crystals hardly bond.", "The joined cell has rearranged, moving an atom of F in Li₂ZrF₆ by 1.3 Å and an atom of O in Bi₄Ge₃O₁₂ by 2.2 Å, and another search could end elsewhere.", "Alone, the slab of Bi₄Ge₃O₁₂ has rearranged, moving an atom of O by 2.8 Å. Its bare levels are that slab's, and the work is measured against it.", "The comparison with measurements had no search of the whole zone, and took every spin–orbit shift from r²SCAN, so it doesn't test how the edges of Bi₄Ge₃O₁₂ are found here."]}, "run_times": ["structure search with the learned potential PET-MAD and D3 (358 atoms): 1,770 s on 16 vCPUs (AMD EPYC).", "r²SCAN+rVV10 potentials and edges of a bulk crystal in our DFT code, 2 runs (9 to 38 atoms): 6 to 28 s each on 16 vCPUs (AMD EPYC).", "HSE06 band edges of a bulk crystal in our DFT code (9 atoms): 6 s on 16 vCPUs (AMD EPYC).", "HSE06 band edges of a bulk crystal in our DFT code (38 atoms): 45 s on 60 vCPUs (AMD EPYC).", "r²SCAN+rVV10 relaxation of a slab in our DFT code, 4 runs (133 to 358 atoms): 165 to 3,629 s each on 16 vCPUs (AMD EPYC, Intel Xeon).", "r²SCAN+rVV10 single point of a slab in our DFT code, 3 runs (133 to 358 atoms): 52 to 357 s each on 16 vCPUs (AMD EPYC, Intel Xeon).", "HSE06 band edges of Li₂ZrF₆, at listed points and over the zone, in our DFT code (9 atoms): 13 s on 16 vCPUs (AMD EPYC).", "HSE06 band edges of Bi₄Ge₃O₁₂, at listed points and over the zone, in our DFT code (38 atoms): 43 s on 16 vCPUs (AMD EPYC).", "HSE06 band edges of Bi₄Ge₃O₁₂ over the zone, without and with spin–orbit coupling, each started from r²SCAN, in our DFT code (38 atoms): 4,048 s on 16 vCPUs (Intel Xeon)."]}